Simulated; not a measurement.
{"title": "Electromigration barriers: the La antisite with a vacancy in Al2La", "crystal": {"formula": "Al2La", "structure": "C15", "space group": "Fd-3m (227)", "r²SCAN conventional cell's edges in Å, and its angles": [8.134, 8.134, 8.134, 90.0, 90.0, 90.0]}, "method": "Plane-wave PAW DFT in our DFT code, in a periodic cell of 96 sites, at the perfect crystal's lattice at 0 K, with no spin–orbit coupling or zero-point energy. The learned potential PET-MAD proposed the starting structures, and gives none of the values. Structures and vibrations are r²SCAN's, without spin, with 0.25 eV of Gaussian smearing and k-points about 0.22 Å⁻¹ apart. Energies are single points on an interpolated mesh that is three times as fine, extrapolated from 0.15 eV of smearing to none, each with a search for lower electronic and magnetic states at 0.39 Å⁻¹. PBEsol and RPBE take those structures, scaled to their own volumes of the crystal. The smooth cutoff's middle is 360 eV in r²SCAN and 360 eV in the others. Each energy is corrected to zero pressure, by r²SCAN's stress and bulk modulus.", "lab_check": "This method missed its lab check. The main method differed from the measured values of 12 energies of vacancies' formation and migration by 12% on average; 5 elements' activation energies of self-diffusion by 3% on average; 5 elements' diffusion coefficients at high temperatures by a factor of 6.9 on average (all too low); 7 tracers' activation energies in compounds by 27% on average (5 too high); and 4 tracers' diffusion coefficients in compounds by a factor of 110 on average (all too low). Those are in Al, Co, Cu, Mo, MoSi2, Ni2Si, Ni3Al, NiAl, TiAl and W, and we found no firm value for Ru, Rh or Ir. Only the compounds' tracers were outside our limits. Compounds were taken as exactly stoichiometric, though a slight excess of one element can move their energies by more than these misses.", "our_tests": "In r²SCAN, in five or six crystals of high symmetry, cells of over twice the size moved 24 single defects' formation energies by 2% on average (0.13 eV at most), and 10 vacancies' barriers by 2% (0.08 eV). One of those cells' 9 searches for an interstitial missed its lowest form, by 0.2 eV. Denser k-points moved such energies by under 1% on average, and prefactors by up to threefold. A second search, on another potential, repeated 20 of 20 defects' barriers, and VASP's single points differed on 13 by under 1% on average (0.04 eV at most). A search can still miss a lower form or route. ", "about": "As this defect travels it carries 2 Al atoms the other way and 1 La atom with it. A migration barrier is the highest saddle of the lowest route found on which the defect advances without end, over the lowest form that has the same atoms, which needn't lie on that route. How much it carries depends on its number too, so the activation energy adds its formation energy, with atoms taken from or given to the bulk. That is an effective energy at 300 °C, with the chemical potentials that the bulk's single defects set at the exact composition. Rates are from classical harmonic transition-state theory, with the forms in equilibrium with each other, and are poor for barriers under about 0.15 eV. All methods use r²SCAN's vibrations of all the free atoms, in which any mode under 1.0 THz counts as that, but for a saddle's unstable one. Diffusion is that of a walk on the listed hops. A hop with no prefactor of its own takes that of r²SCAN's limiting one, and a form with no vibrations of its own takes the entropy of r²SCAN's lowest. The walk's count of parallel paths can be threefold off. The temperatures stand for a working chip, an accelerated test and the hottest step in making its wiring, at zero pressure. The current's force isn't calculated here. Lengths are in Å, volumes in Å³, charges in e and moments in μB. Bader charges are rough, and are left out where the program found their basins unstable.", "search": {"about": "The potential tried hops of near atoms of either element into an empty site, and of two in a chain where one alone fell back. The defect had to stay within about 5 Å across, with at most three further misplaced atoms or empty sites. It sought no saddle over 7 eV. r²SCAN screened the likely hops by single points, and refined the lowest routes by climbing-image elastic bands.", "on the potential": {"forms": 39, "elastic bands": 63}, "in r²SCAN": {"single points": 11, "relaxations": 3, "elastic bands": 2}}, "effective formation energy of its lowest form, eV": {"r²SCAN": 2.66, "PBEsol": 2.65, "RPBE": 2.38, "spread": "0.28 eV, or 11% of their mean size"}, "binding energy of form 1 against its parts far apart (Al vacancy and La on Al's site), in eV, positive if bound": {"r²SCAN": 0.81, "PBEsol": 0.77, "RPBE": 0.65}, "supercell": [[8.1341, 8.1341, 8.1341], [-8.1341, 8.1341, 8.1341], [8.1341, -8.1341, 8.1341]], "perfect crystal, in r²SCAN": {"Al": {"mean Bader charge": -0.55, "mean Bader volume": 21.9}, "La": {"mean Bader charge": 1.1, "mean Bader volume": 23.54}}, "forms, with energies over each method's lowest": [{"form": 1, "energy, eV": {"r²SCAN": 0.0, "PBEsol": 0.0, "RPBE": 0.0}, "in r²SCAN": {"parts": [{"part": "Al vacancy", "neighbours": {"La": "1 at 1.46, 3 at 3.38, 2 at 3.55, 1 at 3.60", "Al": "3 at 2.81, 2 at 3.12"}, "neighbours in the perfect cell": {"Al": "6 at 2.88", "La": "6 at 3.37"}, "neighbours' mean Bader charges": {"La": 0.94, "Al": -0.72}}, {"part": "La on Al's site", "neighbours": {"Al": "2 at 2.97, 4 at 3.60", "La": "1 at 3.06, 2 at 3.18"}, "Bader charge": 0.63, "Bader volume": 27.0}], "the parts' distances from each other, from an antisite's lattice site": [2.88], "other atoms far off any site, with that distance": [["La", 1.46]], "structure": {"elements, in order": "Al62La33", "positions": [[3.2133, 0.8372, 3.2301], [3.215, 3.2308, 17.1047], [5.133, 0.9859, 5.1411], [5.086, 3.0582, 7.1238], [7.1292, 1.0253, 7.129], [-1.0264, 11.1928, 13.2303], [5.0505, -3.0363, 9.1445], [5.0872, -1.0316, 11.1796], [7.1442, -3.1198, 11.1428], [7.1105, -0.9989, 9.1581], [9.1579, 1.0242, 9.1536], [9.1585, 3.0436, 11.1817], [11.1837, 1.0102, 11.1852], [3.0495, 11.1914, 17.2847], [13.2209, 1.021, 13.2324], [5.0508, -5.0785, 7.1032], [7.1433, -7.0765, 7.1873], [-1.0234, 3.0425, 13.2003], [0.9848, 5.0447, 5.0444], [1.0053, 7.097, 7.097], [3.0498, 5.0772, 7.1053], [11.1838, -1.0287, 13.2116], [1.0241, 1.0198, 9.1578], [1.024, 3.0477, 11.1772], [3.0496, 1.0165, 11.191], [3.0495, 3.0511, 9.1439], [5.0866, 5.0979, 9.1551], [5.0513, 7.1031, 11.1898], [7.1108, 5.0658, 11.1766], [7.1429, 7.1876, 9.1917], [5.0863, 1.0088, 13.2113], [5.1337, 3.0819, 15.1941], [7.107, 1.0086, 15.2396], [7.1292, 3.0417, 13.2062], [9.17, 5.0394, 13.2395], [1.036, -1.0382, 7.1616], [3.0489, -3.0664, 7.1331], [3.0908, -1.1004, 5.1673], [-3.0486, 5.0777, 9.1431], [-3.0011, 7.0604, 11.216], [-1.0049, 5.0722, 11.1758], [-1.0274, 7.1056, 9.1426], [0.9801, 9.1464, 9.1465], [0.9806, 11.1888, 11.1889], [2.9953, 9.1467, 11.188], [11.1297, 3.0537, 17.2811], [1.0361, 5.1054, 13.1735], [1.0362, 7.1618, 15.2299], [3.0906, 5.167, 15.168], [3.0498, 7.133, 13.202], [5.0511, 9.1445, 13.232], [-3.0471, 3.0455, 7.1029], [-1.0235, 1.024, 7.1355], [-0.9908, 3.0088, 5.0141], [5.1336, 5.1415, 17.2542], [5.0867, 7.1242, 19.3267], [7.1079, 5.0962, 19.3269], [7.1291, 7.1291, 17.2937], [1.006, 13.2388, 13.2388], [-7.1488, 7.1566, 7.1564], [-5.0836, 5.0959, 7.1239], [3.0505, -1.0106, 13.2298], [4.076, 4.055, 4.0541], [6.0813, 6.0967, 6.0965], [8.1342, 4.1006, 8.1451], [2.0549, -2.0332, 2.0551], [8.1342, -0.0332, 12.19], [10.1592, 2.0103, 14.2311], [4.0632, -4.0841, 4.0619], [6.1408, -2.0641, 6.1308], [8.0979, -3.9288, 7.9955], [10.1899, -2.0329, 10.1466], [4.0477, 8.1337, 8.1336], [-2.2785, 2.0334, 2.0346], [4.0627, 4.062, 12.1843], [6.1411, 6.1302, 14.2048], [-0.0369, -0.1396, 4.2062], [2.055, 2.0116, 6.0998], [8.1274, 4.0608, 16.2752], [2.0259, -2.0302, 10.1903], [4.0628, 0.0054, 8.1512], [6.1053, 2.0332, 10.1676], [-0.0073, 8.1409, 12.1951], [2.026, 10.1904, 14.2379], [-4.0857, 4.0669, 4.0667], [-2.0529, 6.1049, 6.1046], [4.0623, 8.1512, 16.2736], [-2.0288, 2.0334, 10.1674], [-0.0003, 4.056, 8.1006], [2.0252, 6.0971, 10.1443], [0.0004, 0.0112, 12.2345], [2.0556, 2.0541, 14.2338], [-4.0583, 8.1486, 8.1476], [-2.0837, 10.1683, 10.1685], [0.7768, 2.0334, 2.0322]]}}}, {"form": 2, "energy, eV": {"r²SCAN": 0.78, "PBEsol": 0.74, "RPBE": 0.61}, "in r²SCAN": {"parts": ["Al vacancy", "La on Al's site"], "the parts' distances from each other, from an antisite's lattice site": [4.98]}}, {"form": 3, "energy, eV": {"r²SCAN": 0.8, "PBEsol": 0.77, "RPBE": 0.65}, "in r²SCAN": {"parts": ["Al vacancy", "La on Al's site"], "the parts' distances from each other, from an antisite's lattice site": [5.75]}}], "hops, with energies likewise": [{"hop": 1, "from form": 2, "to form": 1, "moves": ["Al goes 2.69 Å along about ⟨1-10⟩, from Al's site to Al's site", "La goes 1.39 Å, from Al's site to off the sites"], "saddle, eV": {"r²SCAN": 0.92, "PBEsol": 0.97, "RPBE": 0.79}}, {"hop": 2, "from form": 2, "to form": 3, "moves": ["Al goes 2.97 Å along about ⟨101⟩, from Al's site to Al's site"], "saddle, eV": {"r²SCAN": 1.73, "PBEsol": 1.65, "RPBE": 1.46}, "r²SCAN Vineyard prefactor from form 1, THz": 1.8}], "directions": {"in any direction": {"the hops in one period of r²SCAN's route, each in some orientation and sense": [2, 2, 1, 1, 2, 2, 1, 1, 2, 2, 1, 1, 2, 2, 1, 1], "limiting hop": {"r²SCAN": 2, "PBEsol": 2, "RPBE": 2}, "migration barrier, eV": {"r²SCAN": 1.73, "PBEsol": 1.65, "RPBE": 1.46, "spread": "0.27 eV, or 17% of their mean size"}, "activation energy, with its formation, eV": {"r²SCAN": 4.4, "PBEsol": 4.3, "RPBE": 3.85, "spread": "0.55 eV, or 13% of their mean size"}, "r²SCAN migration volume": 12.8, "rates": {"r²SCAN unstable mode, i THz": 3.8, "r²SCAN Vineyard prefactor from form 1, in the fixed cell, THz": 1.8, "modes too soft to be harmonic, which count as 1.0 THz, with a slightly unstable one negative": [0.8, 1.0], "prefactor with thermal expansion, as used, THz": 21.0, "log10 of the passages over one such saddle each way, per second, over the number of defects in the lowest form": {"100 °C": {"r²SCAN": -10.1, "PBEsol": -8.9, "RPBE": -6.4, "spread": 3.7}, "300 °C": {"r²SCAN": -1.9, "PBEsol": -1.2, "RPBE": 0.5, "spread": 2.4}, "400 °C": {"r²SCAN": 0.4, "PBEsol": 1.0, "RPBE": 2.4, "spread": 2.0}}}, "log10 of the defect's own diffusion coefficient at 300 °C, in cm²/s": {"r²SCAN": -17.8, "PBEsol": -17.0, "RPBE": -15.4}, "limiting saddle, in r²SCAN": {"moving atoms": [{"element": "Al", "off the straight line": 0.03, "neighbours": {"Al": "2 at 2.59", "La": "1 at 3.15, 1 at 3.16, 1 at 3.20"}}], "structure": {"elements, in order": "Al62La33", "positions": [[0.8736, 3.2455, 3.2104], [3.1817, 0.9819, 3.1966], [3.176, 3.1817, 17.2481], [5.1139, 0.9856, 5.1165], [5.0764, 3.0252, 7.1219], [7.1366, 1.0469, 7.1048], [-1.0062, 11.1704, 13.2015], [6.1022, -2.9567, 10.1536], [5.0309, -0.8661, 11.2435], [7.189, -0.8538, 9.0944], [9.1781, 1.0438, 9.1466], [9.159, 3.0405, 11.192], [11.1764, 1.001, 11.1677], [3.0656, 11.1839, 17.287], [13.1959, 1.0164, 13.204], [5.0344, -5.0931, 7.1012], [7.0188, -7.1503, 6.9956], [-1.0381, 3.0557, 13.177], [1.0327, 5.0812, 5.1537], [1.0184, 7.12, 7.1282], [3.0251, 5.0733, 7.1277], [11.17, -1.0062, 13.2154], [1.0247, 1.0019, 9.1533], [1.0086, 3.0536, 11.1722], [3.0364, 1.034, 11.1796], [3.0351, 3.0339, 9.1392], [5.0602, 5.0684, 9.1465], [5.0518, 7.0863, 11.2082], [7.1071, 5.0598, 11.2095], [7.0038, 6.9945, 9.1218], [5.0976, 1.0413, 13.224], [5.1266, 3.0796, 15.232], [7.1229, 1.0073, 15.245], [7.1223, 3.053, 13.2226], [9.1667, 5.0582, 13.2428], [1.0284, -1.0323, 7.1318], [3.0386, -3.1062, 7.1012], [3.0831, -1.0622, 5.134], [-3.0299, 5.0758, 9.1458], [-3.007, 7.0752, 11.2254], [-1.0205, 5.0884, 11.1963], [-1.0118, 7.1024, 9.1418], [1.017, 9.1537, 9.1449], [1.0089, 11.1656, 11.1705], [3.0245, 9.1348, 11.1938], [11.1707, 3.025, 17.2563], [1.0239, 5.1154, 13.1765], [1.0463, 7.1554, 15.2178], [3.0838, 5.1379, 15.2175], [3.0547, 7.1195, 13.2117], [5.0563, 9.1345, 13.244], [-3.0546, 3.0467, 7.1228], [-1.0154, 1.0154, 7.1348], [-1.0519, 3.0301, 5.1554], [5.1016, 5.1143, 17.2741], [5.0706, 7.1228, 19.2939], [7.1419, 5.0855, 19.2949], [7.1439, 7.1163, 17.2932], [1.0111, 13.2194, 13.202], [-7.1463, 7.0341, 7.0241], [-5.0652, 5.0729, 7.1045], [3.0438, -1.0114, 13.2154], [4.0955, 4.1161, 4.0999], [6.0239, 6.0203, 6.0198], [8.1444, 4.0879, 8.1396], [2.0744, -2.1042, 2.0743], [8.1346, 0.012, 12.1897], [10.1382, 1.9877, 14.2074], [4.0604, -4.071, 4.0647], [6.1302, -2.0762, 6.1818], [8.1524, -3.9984, 7.9999], [10.1278, -2.0632, 10.1571], [4.0818, 8.1548, 8.1414], [-2.1334, 1.9834, 2.0565], [4.0496, 4.0502, 12.2006], [6.1331, 6.1244, 14.2274], [-0.0342, -0.0212, 4.1551], [2.0486, 1.9911, 6.1025], [8.1547, 4.0621, 16.2803], [2.0847, -2.0539, 10.1669], [4.0712, 0.0094, 8.1449], [6.1112, 2.0757, 10.1637], [-0.0104, 8.1299, 12.1896], [2.0358, 10.1875, 14.2338], [-4.1175, 4.0182, 4.098], [-2.0366, 6.1058, 6.0841], [4.0703, 8.13, 16.28], [-2.0276, 2.0291, 10.1662], [-0.0053, 4.0615, 8.1347], [2.033, 6.1047, 10.1602], [0.0014, -0.0027, 12.1971], [2.0668, 2.082, 14.1699], [-3.9915, 8.0953, 8.1042], [-2.06, 10.1576, 10.1582], [0.9994, 1.0768, 1.1103]]}}}}, "for reference, copper's vacancy, calculated alike": {"migration barrier, eV": {"r²SCAN": 0.81, "PBEsol": 0.82, "RPBE": 0.69}, "activation energy, with its formation, eV": {"r²SCAN": 1.96, "PBEsol": 2.07, "RPBE": 1.68}}, "run_times": ["r²SCAN relaxation of the crystal, and its stresses in each functional, in our DFT code (6 atoms): 45 s on 16 vCPUs (AMD EPYC).", "r²SCAN relaxation in our DFT code (96 atoms): 11 s on 16 vCPUs (AMD EPYC).", "r²SCAN single point, with a search for lower electronic states, in our DFT code, 6 runs (95 to 96 atoms): 13 to 20 s each on one H200.", "PBEsol single point, with a search for lower electronic states, in our DFT code, 6 runs (95 to 96 atoms): 10 to 21 s each on one H200.", "RPBE single point, with a search for lower electronic states, in our DFT code, 6 runs (95 to 96 atoms): 11 to 15 s each on one H200.", "r²SCAN vibrations in our DFT code, 4 runs (95 to 96 atoms): 12 to 498 s each on one H200.", "search for forms and paths on a learned potential (95 atoms): 645 s on 16 vCPUs (AMD EPYC).", "r²SCAN single points on proposed structures in our DFT code, 2 runs (95 atoms): 12 to 16 s each on one H200.", "r²SCAN relaxation in our DFT code, 3 runs (95 atoms): 8 s each on one H200.", "r²SCAN climbing-image elastic band in our DFT code, 2 runs (95 atoms): 17 to 18 s each on one H200."]}